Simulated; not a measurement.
{"property": "local vibrational modes of a defect", "host": "monoclinic HfO₂", "formula": "HfO2", "defect": "an interstitial N", "symbol": "N_i", "charge": "+1", "space_group_of_the_host": "P2_1/c", "series": ["Local modes of an interstitial atom in monoclinic HfO₂", "Local modes of N_i in monoclinic HfO₂, by charge", "Local modes of N_i(+1) across hosts"], "method": "Every value is calculated by DFT, and not measured, in the plane-wave PAW program VASP 6.6.1, and is in the meta-GGA r²SCAN unless it's under another method's name. The cell has 96 sites, on the lattice of r²SCAN in our DFT code, with one mean-value k-point, a cutoff of 500 eV and the PAW files Hf_sv_GW, N_GW_new and O_GW_new. Its charge has a uniform background, and its forces no correction for that. Each run began with a rough one in PBEsol, from neutral atoms, whose mismatch in charge can set off a BRMIX warning there. The form and spin that it starts from were the lowest at this charge in HSE06, in a search of many sites, shapes and spins in our DFT code, on an earlier build, in which this charge is stable for some Fermi levels. That leaves out states whose carrier spreads into the host's bands. Such a search misses a lower form in about 4% of cases. r²SCAN relaxed that start, and moved the light atom (N#1) by ±0.02 Å along three axes. The other force constants began as the perfect supercell's in r²SCAN, with guessed springs for new bonds. Those that a local mode needs were then calculated, by further moves along it, until at least 95% of it lay along calculated moves. That analysis is by our own code. To compare methods, the screened hybrid HSE06 and the GGAs PBEsol and RPBE were each set to relax the defect in that cell, and to move it there along the highest of those modes, up to three (only the highest of a degenerate set), allowing for a small change in their shape. All keep that one lattice. Each method's own would change its values. There is no dispersion term, spin–orbit coupling, temperature or zero-point expansion of the lattice.", "lab_check": "For modes of heavier atoms, r²SCAN passed a check against 45 measured lines in semiconductors, with none in an oxide. It found no mode for one. Its harmonic values of the rest were 2.0% off on average and 9% at worst, and its changes between defects in one host were 8% off, with the right sign in 269 of the 270 that were over 3%. HSE06 was about 2% off, and PBEsol and RPBE 3 to 4% too low. Over both H and heavier atoms, 45 isotope shifts were 4.6% off. Most of the measured lines were read in abstracts, reviews and tables, and no mode in a gap of the host's bands was among them.", "known_error": "In 95 defects in oxides, nitrides and other crystals with wide gaps, a cell of about twice this size changed local modes by 0.5% on average and 2.6% at most, but for one that relaxed otherwise. A 2×2×2 k-mesh changed those of about 120 defects by 0.2% on average and 3% at most. Harder PAW files at 950 eV changed 115 defects' modes by 0.5% on average and 7% at most. Moving every atom changed three defects' by at most 0.2%. A mode near a band's edge can count as local in one cell and not in another, and one can be missed if it's weakly localised, above all in a gap, or if it lies mostly on a displaced neighbour. Under 1,000 cm⁻¹ HSE06's values, which come from its forces, are now and then rough. ", "definitions": "A local mode here lies outside the perfect crystal's phonon bands (over 1% above their top, or in a gap and 2.5% clear of them), and has at least 30% of its kinetic energy on the light atoms and their neighbours. The defect's other atoms may have modes of their own, which are given apart, and only where they were calculated and lie over 2% above the bands. The point group is that of the atoms within about 3 Å of the defect, to 0.05 Å. Modes that it makes degenerate are given as one, at their mean, since the cell's shape and its k-points can split them, and can lower the point group too. Wavenumbers are harmonic unless they're called anharmonic, and are for each element's commonest isotope. Whether a mode shows in infrared absorption or Raman scattering isn't calculated. A light atom's force constants and own wavenumbers are with every other atom held, along its three principal axes, and aren't lines of a spectrum. Its quartiles are those of the wavenumbers among which its kinetic energy along that axis is shared once all atoms move. Inside the host's bands these are rough, since they rest mostly on the perfect crystal's force constants, and are no sharp lines. A small v is a vacancy.", "structure_in_r²SCAN": {"shape": "One N lies between the sites, with 2 O at 1.46 to 1.53 Å and 2 Hf at 2.15 to 2.46 Å.", "point_group": "C1", "atoms_Å": {"N#1": "0.000 0.000 0.000", "O#2": "0.242 1.367 -0.457", "O#3": "-0.183 -0.849 -1.254", "Hf#4": "1.806 -0.038 -1.173", "Hf#5": "-1.610 -0.366 1.823"}, "largest_force_left_eV/Å": 0.007}, "electrons_in_r²SCAN": {"net_spin_μB": 0, "least_gap_within_one_spin_at_the_k_point_eV": 4.12, "energies_of_other_net_spins_above_it_unrelaxed_eV": {"2 μB": 3.73}}, "top_of_the_host's_phonon_bands_in_r²SCAN": "820 cm⁻¹, from the force constants of a perfect cell of 144 sites. Those lack the long-range field of the longest longitudinal optical waves, which may lie higher, or in a gap. Without that field a gap among the optical bands can also close, and a mode in it then isn't listed.", "local_modes": [{"r²SCAN_wavenumber_cm⁻¹": 872, "degeneracy": 1, "lies": "6% above the host's phonon bands", "shares_of_its_kinetic_energy": {"N#1": 0.51, "O#2": 0.33, "O#3": 0.11}, "moves_for_a_longest_of_1": {"N#1": "-0.11 -0.54 0.83", "O#2": "-0.18 0.64 -0.35", "O#3": "-0.09 0.01 -0.43"}, "changes_of_bonds_with_those_moves": {"N#1–O#2": 1.47, "N#1–O#3": 0.73, "N#1–Hf#4": 0.55, "N#1–Hf#5": -0.78}, "isotopes_in_r²SCAN": [{"change": "¹⁵N in place of ¹⁴N at N#1", "wavenumber_cm⁻¹": 858, "shift_cm⁻¹": -14.5}, {"change": "¹⁸O in place of ¹⁶O at O#2", "wavenumber_cm⁻¹": 857, "shift_cm⁻¹": -15.1}], "by_method_cm⁻¹": {"r²SCAN": 872, "HSE06": 945, "PBEsol": 865, "RPBE": 840}, "methods'_range_as_%_of_their_mean": 11.9}], "light_atoms_in_r²SCAN": [{"atom": "N#1", "neighbours_Å": {"O#2": 1.462, "O#3": 1.526, "Hf#4": 2.154, "Hf#5": 2.46}, "principal_axes": [{"axis": "-0.33 -0.37 0.87", "force_constant_eV/Å²": 25.8, "own_wavenumber_cm⁻¹": 707, "quartiles_cm⁻¹": [430, 750, 870]}, {"axis": "-0.68 0.73 0.05", "force_constant_eV/Å²": 17.2, "own_wavenumber_cm⁻¹": 578, "quartiles_cm⁻¹": [470, 590, 660]}, {"axis": "0.65 0.57 0.49", "force_constant_eV/Å²": 12.7, "own_wavenumber_cm⁻¹": 497, "quartiles_cm⁻¹": [400, 470, 580]}]}], "bonds_by_method_Å": {"N#1–O#2": {"r²SCAN": 1.462, "HSE06": 1.437, "PBEsol": 1.451, "RPBE": 1.476}}, "host_crystal": {"primitive_cell_Å": ["5.1136 0.0000 -0.0068", "0.0000 5.1816 0.0000", "-0.8647 0.0000 5.2237"], "supercell_matrices": {"96 sites": [[0, 0, -2], [2, 0, 1], [-1, -2, 0]]}}, "run_times": ["r²SCAN relaxation, force constants and local modes, in VASP, in the small cell (97 atoms): 1,976 s on 16 vCPUs (AMD EPYC).", "HSE06 relaxation and displacements, in VASP, in the small cell (97 atoms): 3,965 s on 32 vCPUs (Intel Xeon).", "PBEsol relaxation and displacements, in VASP, in the small cell (97 atoms): 413 s on 16 vCPUs (Intel Xeon).", "RPBE relaxation and displacements, in VASP, in the small cell (97 atoms): 688 s on 16 vCPUs (Intel Xeon).", "r²SCAN single point at another spin, in VASP, in the small cell (97 atoms): 184 s on 32 vCPUs (AMD EPYC)."]}